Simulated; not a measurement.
{"formula": "Sr3NbAs3O", "space_group": "Pnma", "property": "orbital make-up of the electronic states", "method": {"name": "r²SCAN+rVV10, with Löwdin's projections of the states", "program": "our DFT code", "known_error": "In our tests on 61 crystals, our DFT code and VASP agreed within 0.05 eV on a centre and 1 point on a share nine times in ten, but another choice of orbitals often changes a share by 10 to 60% of itself, and typically moves a centre by 0.1 eV, or by 0.3 for an early metal's d and 0.7 for a metal's p."}, "notes": ["Our DFT code projects the states on free atoms' orbitals, made orthogonal by Löwdin's method, and our own script averages over energy, so counts and shares are approximate.", "A shell's centre is the mean energy of the middle 80% of its filled states, over all its element's atoms, and its marks are the means around their 10% and 90% points. Its count includes its share of the bonds, so a formally empty shell has one too.", "What a shell has below the lowest energy that is counted, as in the 2s bands of N, O and F, is left out, so its count can be short.", "Energies are from the valence-band top, and states are counted down to −12 eV, or −17 for As 4s. A shell may have gaps between its marks, so its centre is a mean and needn't be a level. Weight in a distant band can pull a mark far out, and the centre too.", "The shares of the highest filled and the lowest empty state are means over any states that are degenerate with them. Those within 0.3 eV can differ, since a flatter band nearby can outweigh that state.", "The rest of the states lies in shells that aren't named, such as most elements' outer s, or in no orbital, as between the atoms. Most metals' empty p shells aren't projected on, so their neighbours' counts and shares take in part of that weight.", "The empty d shell of Sr is projected on for the shares, and not for the counts.", "The d shell of Sr is wide enough to take in part of the neighbours' states, so its weight in the filled states can be too high.", "The remaining notes are on the crystal's structure and ground state.", "The gap in r²SCAN+rVV10 is typically 20 to 30% too narrow, by our tests."], "values": {"filled_shells": {"Nb 4d": {"electrons_per_atom": 3.7, "centre_eV": -2.66, "lower_mark_eV": -6.4, "upper_mark_eV": -1.1}, "As 4s": {"electrons_per_atom": 1.7, "centre_eV": -9.5, "lower_mark_eV": -9.8, "upper_mark_eV": -8.7}, "As 4p": {"electrons_per_atom": 4.4, "centre_eV": -1.35, "lower_mark_eV": -2.4, "upper_mark_eV": -0.5}, "O 2p": {"electrons_per_atom": 5.0, "centre_eV": -4.65, "lower_mark_eV": -4.9, "upper_mark_eV": -3.5}}, "shares_within_0.3_eV_of_the_valence_band_top_percent": {"As 4p": 79, "Sr 4d": 14, "Nb 4d": 3, "O 2p": 1, "the rest": 2}, "shares_within_0.3_eV_of_the_conduction_band_bottom_percent": {"Nb 4d": 40, "Sr 4d": 38, "As 4p": 14, "O 2p": 1, "As 4s": 1, "the rest": 5}, "shares_of_the_highest_filled_state_percent": {"As 4p": 88, "Sr 4d": 7, "Nb 4d": 2, "the rest": 3}, "shares_of_the_lowest_empty_state_percent": {"Sr 4d": 51, "Nb 4d": 31, "As 4p": 12, "O 2p": 1, "As 4s": 1, "the rest": 5}}, "structure": {"cell": {"a": 6.394, "b": 10.693, "c": 12.931}, "sites": [["Sr", "4c", 0.2314, 0.25, 0.1282], ["Sr", "8d", 0.2472, 0.5438, 0.3718], ["Nb", "4c", 0.1572, 0.25, 0.5491], ["As", "4c", 0.2358, 0.25, 0.3642], ["As", "8d", 0.2379, 0.5477, 0.1236], ["O", "4c", 0.3631, 0.25, 0.9453]], "relaxed_in": "r²SCAN+rVV10", "starting_structure": "a guess, made by putting other elements into another crystal's structure, and relaxing or resizing it with learned potentials"}, "ground_state": {"method": "r²SCAN+rVV10", "program": "our DFT code", "energy_above_hull_meV_per_atom": 0, "magnetic_order": "none"}, "run_times": {"this_property": ["Our DFT code, r²SCAN+rVV10 single point with density of states, 2 runs (32 atoms, 36 k-points, 270-point k-mesh for the density of states): 5.1 min each on 16 vCPUs (AMD EPYC).", "Of these, the runs added for the analysis of the shells (methods run: r²SCAN+rVV10) used 82 vCPU-minutes.", "Of these, the runs added for the analysis of the band edges (methods run: r²SCAN+rVV10) used 82 vCPU-minutes.", "A calculation may also rest on runs that weren't added for it."]}}